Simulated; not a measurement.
{"formula": "AcCmN2", "space_group": "R-3m", "property": "magnetic ground state among collinear orders", "method": {"name": "r²SCAN", "program": "dft", "known_error": "On compounds of Ce, Yb and the actinides in our tests, it told rightly whether a magnet has a net moment or is an antiferromagnet in 29 of 41, and gave moments to 30 of 43 that have no magnetic order."}, "notes": ["The moments are spins alone, and a site's is that within a sphere whose radius is about 0.4 of its atom's shortest bond.", "The values with spin–orbit coupling rest on a further run, with no atom moved and the spins started along c. All the others leave it out.", "The polarisation is averaged over about 0.1 eV.", "Nearly all the compounds of Cm from which the hull is built are copies of like elements' compounds, so a missing competing phase is likelier than usual.", "r²SCAN can choose the wrong magnetic order in a metal."], "caution": "Some of these results are doubtful; see the notes after them.", "structure": {"cell": {"a": 3.727, "c": 18.411}, "sites": [["Ac", "3a", 0, 0, 0], ["Cm", "3b", 0, 0, 0.5], ["N", "6c", 0, 0, 0.2436]], "relaxed_in": "r²SCAN", "starting_structure": "a guess, made by putting other elements into another crystal's structure, with its cell estimated from like compounds, by learned potentials and a fit to DFT's volumes"}, "values": {"magnetic_order": "ferromagnetic", "kind_of_order_is_decided_in_this_method": true, "net_moment_μB_per_formula_unit": 7.0, "magnetisation_T": 1.11, "site_moments_μB": {"Cm": 6.56, "N": -0.1}, "spin_polarisation_at_fermi_level_percent": 99, "whole_band_gap_of_the_insulating_spin_eV": 0.66, "with_spin_orbit": {"sizes_of_spin_moments_μB": {"Cm": 6.37}, "net_spin_moment_μB_per_formula_unit": 6.83}, "without_it_on_the_same_k_points": {"sizes_of_spin_moments_μB": {"Cm": 6.56}, "net_spin_moment_μB_per_formula_unit": 7.0}, "list_of_orders": [{"order": "parallel spins", "energy_meV_per_magnetic_atom": 0}, {"order": "spins opposed in none of the Cm–Cm pairs at 3.73 Å, none at 6.45 Å and all at 6.50 Å", "energy_meV_per_magnetic_atom": 5.6}, {"order": "spins opposed in 1/3 of the Cm–Cm pairs at 3.73 Å, 2/3 at 6.45 Å and 1/6 at 6.50 Å", "energy_meV_per_magnetic_atom": 9.8}, {"order": "spins opposed in 2/3 of the Cm–Cm pairs at 3.73 Å, 2/3 at 6.45 Å and 2/3 at 6.50 Å", "energy_meV_per_magnetic_atom": 14.5}]}, "ground_state": {"method": "r²SCAN", "program": "dft", "energy_above_hull_meV_per_atom": 67}, "notes_on_the_results": {"notes": ["By their coarse meshes of k-points, the list's energies can be several meV off.", "This is the lowest state found from seven collinear starts. The list's distances and energies, per Cm, are from rougher runs with fewer k-points, on the structure relaxed from parallel spins. With the full k-points, and relaxed only where that promised a gain, the best other state lies 5.1 meV per Cm higher. The list leaves out further states, from +15.1 up.", "It is a half-metal, with its gap in the minority spin.", "The ground state's bands, in r²SCAN, touch or overlap only slightly, and that functional can close a real gap."]}}